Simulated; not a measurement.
{"material": "F-43m BN(100) on P2₁/m HfSe₃(001)", "family": "junctions of semiconductors and insulators", "design": {"substrate": "HfSe3", "film": "BN F-43m", "fit": 1}, "method": "One abrupt interface between two stoichiometric slabs in vacuum, at 0 K, with the film strained to the substrate. Indices are on the axes of each space group's standard setting. Each crystal was relaxed beforehand in r²SCAN+rVV10 in VASP. The learned potential PET-MAD ranked its faces and endings, and with D3 chose the arrangement, and but for magnetic metals and some other magnets set the film's thinning and inner displacements and each slab's far face, which DFT holds as they are. r²SCAN+rVV10 in our DFT code (PAW, 480 eV, dipole correction) relaxed up to 6 Å on each side of the interface, and the same atoms of each slab alone, for up to three pairs of endings. The values are those of the pair with the highest work of separation less the cost of its two cuts, which is the potential's less what the bare slabs gain in DFT. Band edges are those of the unstrained bulk crystals in HSE06, plus any spin–orbit shift from r²SCAN in VASP, lined up by the atoms' potentials in each slab's middle, and followed to the interface along any field there.", "check_against_measurements": {"summary": "The valence offsets were compared with published measurements on 103 pairs, whatever face was measured, and the conduction offsets on 40, many of them derived from measured gaps. They were 0.91 and 0.93 eV off (root mean square). Half of the valence offsets were within 0.38 eV, but 19 missed by over 1 eV, and the worst by 3.9 eV. Sorted afterwards, those with a face that is said to be made neutral by a partly filled plane, or with a warning of a field, did no better than predicting no change, and those with a gap of over 6 eV were about 1.2 eV off. The work and the dipole are unchecked. About a fifth of the library was added after this comparison: most of its magnets, ordered alloys and semimetals, every crystal of over 24 atoms, and those with Pr, Nd or a noble gas.", "properties": {"valence offset": {"bar": "missed, with a mean error in a change of 0.92 eV, against a bar of 0.35 and 1.76 for predicting no change", "least_change_taken_as_resolved": "0.95 eV"}, "conduction offset": {"bar": "missed, with a mean error in a change of 0.70 eV, against a bar of 0.35 and 1.42 for predicting no change", "least_change_taken_as_resolved": "0.95 eV"}}}, "known_limit": "Our DFT code often warns that a k-mesh, which is shifted off Γ, lacks the crystal's symmetry. For 107 bulk crystals with that warning, the HSE06 gaps were within 0.1 eV of VASP's. Its effect on the slabs is untested.", "warnings": ["Nothing tests how far the two crystals would react in time, or whether this interface could be grown. Other faces, endings or oxygen contents can give very different values."], "caution": "Some of these results are doubtful; see the notes after them.", "substrate": {"formula": "HfSe3", "space_group": "P2_1/m", "lattice_lengths_A": [5.377, 3.723, 9.495], "face": "(001)", "cells_in_the_ending": 1, "outer_planes_before_relaxing": "Se₂, Hf at 1.6 Å, Se at 2.6 Å", "on_the_relaxed_bare_face": "each element's outermost atom lies at a depth of 0.0 Å for Se and 1.6 Å for Hf", "hse06_gap_eV": 0.83, "r2scan_rvv10_gap_without_spin_orbit_coupling_eV": 0.45, "spin_orbit_coupling_included": true, "bare_ionisation_energy_eV": 5.65, "bare_electron_affinity_eV": 4.82}, "film": {"formula": "BN", "space_group": "F-43m", "lattice_lengths_A": [3.611, 3.611, 3.611], "face": "(100)", "cells_in_the_ending": 2, "outer_planes_before_relaxing": "B, N₂ at 0.9 Å, B₂ at 1.8 Å, N₂ at 2.7 Å", "on_the_relaxed_bare_face": "each element's outermost atom lies at a depth of 0.0 Å for B and 0.4 Å for N", "note": "The lattice lengths are the unstrained crystal's, and the bare levels the strained film's.", "hse06_gap_eV": 5.79, "r2scan_rvv10_gap_without_spin_orbit_coupling_eV": 4.96, "spin_orbit_coupling_included": false, "bare_ionisation_energy_eV": 6.46, "bare_electron_affinity_eV": 0.67}, "fit": "6 cells of BN(100) on 2 of HfSe₃(001), with [010] along [010], in 40.0 Å² and 144 atoms; the film is strained by +3.1% and −0.7% in the plane and −0.4% along its normal", "values": {"valence_offset_eV": -0.87, "conduction_offset_eV": 4.1, "work_of_separation_J_per_m2": 0.35, "shortest_distance_across_A": 2.04, "interface_dipole_eV": -0.05, "alignment": "straddling (type I), with the lower conduction edge in HfSe₃ and the higher valence edge in HfSe₃"}, "standard_errors": {}, "definitions": {"valence_offset_eV": "The film's valence edge less the substrate's.", "conduction_offset_eV": "The film's conduction edge less the substrate's.", "work_of_separation_J_per_m2": "The energy to part the interface into two relaxed slabs, with the film still strained.", "shortest_distance_across_A": "The shortest distance between an atom of the substrate and one of the film.", "interface_dipole_eV": "How far joining raises the film's levels against the substrate's, from where a common vacuum level puts them."}, "search": ["the learned potential PET-MAD, with D3's dispersion, relaxed 32 placings of 2 pairs of endings, and has a work of separation of 0.78 J/m² for this one", "HfSe₃ ends, before relaxing and in one cell of its face, in Se₂, Hf at 1.6 Å, Se at 2.6 Å", "BN(100) is made neutral by a partly filled outer plane, and ends, before relaxing and in 2 cells of its face, in B, N₂ at 0.9 Å, B₂ at 1.8 Å, N₂ at 2.7 Å"], "other_endings": ["in the same DFT with BN ending in N, B₂ at 0.9 Å, N₂ at 1.8 Å, B₂ at 2.7 Å, which ranks 0.19 J/m² behind: valence offset −4.21 eV, conduction offset +0.75 eV, dipole +0.28 eV and work of separation 0.33 J/m², with a bare ionisation energy of 10.14 eV for BN and N–Se nearest across (its joined cell's furthest atom, of B, moved 0.29 Å; less sure, for states deep in a bare slab's gap)"], "bonding": "shortest distance across 2.04 Å (B–Se, the film's atom first); contacts within 1.17 times their covalent radii and 0.7 Å of both atoms' shortest: B–Se 7.5 per nm² at 2.04–2.19 Å", "structure": {"cell_A": [[3.723, 0.0, 0.0], [0.0, 10.753, 0.0], [0.0, 0.0, 53.76]], "symbols": "Se Se Hf Se Se Hf Se Se Se Se Hf Se Se Hf Se Se Se Se Hf Se Se Hf Se Se Se Se Hf Se Se Hf Se Se Se Se Hf Se Se Hf Se Se Se Se Hf Se Se Hf Se Se B N N B B N N B B N N B B N N B B N N B B N N B B N N B B N N B B N N B B N N B B N N B B N N B B N N B B N N B B N N B B N N B B N N B B N N B B N N B B N N B B N N B B N N B B N N B B N N B", "substrate_atoms": 48, "positions_from_the_learned_potential_A": [[0.93, 5.16, 6.52], [0.92, 2.14, 6.54], [2.79, 0.96, 8.14], [2.79, 3.65, 9.13], [0.93, 0.96, 10.11], [0.93, 3.65, 11.1], [2.79, 2.45, 12.69], [2.79, 4.82, 12.73], [0.93, 1.01, 15.94], [0.93, 3.38, 15.97], [2.79, 2.18, 17.57], [2.79, 4.88, 18.55], [0.93, 2.18, 19.53], [0.93, 4.88, 20.51], [2.79, 3.68, 22.11], [2.79, 0.67, 22.14], [0.93, 2.24, 25.35], [0.93, 4.61, 25.38], [2.79, 3.42, 26.98], [2.84, 0.73, 28.05], [0.94, 3.41, 28.9], [1.01, 0.78, 30.04], [2.73, 4.76, 31.34], [2.92, 2.15, 31.48], [0.93, 10.54, 6.52], [0.92, 7.52, 6.54], [2.79, 6.34, 8.14], [2.79, 9.03, 9.13], [0.93, 6.33, 10.11], [0.93, 9.02, 11.1], [2.79, 7.83, 12.69], [2.79, 10.19, 12.73], [0.93, 6.39, 15.94], [0.93, 8.75, 15.97], [2.79, 7.56, 17.57], [2.79, 10.25, 18.55], [0.93, 7.56, 19.53], [0.93, 10.25, 20.51], [2.79, 9.06, 22.11], [2.79, 6.05, 22.14], [0.93, 7.62, 25.35], [0.93, 9.99, 25.38], [2.79, 8.79, 26.98], [2.74, 6.11, 27.95], [0.93, 8.78, 28.97], [0.85, 6.06, 29.93], [2.85, 10.13, 31.57], [2.63, 7.32, 31.58], [0.93, 4.88, 47.24], [0.01, 2.18, 46.87], [1.85, 4.0, 46.87], [2.79, 1.3, 45.97], [0.93, 3.09, 45.96], [1.87, 2.2, 45.06], [3.71, 3.98, 45.06], [0.93, 4.88, 44.16], [2.79, 3.09, 44.16], [3.72, 2.19, 43.27], [1.86, 3.99, 43.27], [2.79, 1.3, 42.38], [0.93, 3.09, 42.38], [1.86, 2.19, 41.48], [3.72, 3.99, 41.48], [0.93, 4.88, 40.58], [2.79, 3.09, 40.58], [3.72, 2.19, 39.68], [1.86, 3.99, 39.68], [2.79, 4.88, 38.78], [0.93, 3.09, 38.78], [1.86, 2.19, 37.88], [3.72, 3.99, 37.88], [0.93, 4.88, 36.97], [2.79, 3.09, 36.97], [0.01, 2.18, 36.11], [1.85, 4.0, 36.09], [2.79, 4.9, 35.13], [0.93, 3.08, 35.17], [1.87, 2.2, 34.36], [3.68, 3.92, 34.29], [2.82, 2.99, 33.77], [0.93, 1.3, 47.24], [0.01, 9.35, 46.87], [1.85, 0.41, 46.87], [2.79, 8.47, 45.97], [0.93, 10.26, 45.96], [1.87, 9.37, 45.06], [3.71, 0.39, 45.06], [0.93, 1.3, 44.16], [2.79, 10.26, 44.16], [3.72, 9.36, 43.27], [1.86, 0.4, 43.27], [2.79, 8.47, 42.38], [0.93, 10.26, 42.38], [1.86, 9.36, 41.48], [3.72, 0.4, 41.48], [0.93, 1.3, 40.58], [2.79, 10.26, 40.58], [3.72, 9.36, 39.68], [1.86, 0.4, 39.68], [2.79, 1.3, 38.78], [0.93, 10.26, 38.78], [1.86, 9.36, 37.88], [3.72, 0.4, 37.88], [0.93, 1.3, 36.99], [2.79, 10.26, 36.98], [0.01, 9.35, 36.11], [1.85, 0.41, 36.12], [2.79, 1.27, 35.2], [0.93, 10.26, 35.16], [1.9, 9.41, 34.33], [3.67, 0.36, 34.34], [2.79, 10.26, 33.65], [0.93, 8.47, 47.24], [0.01, 5.76, 46.87], [1.85, 7.58, 46.87], [2.79, 4.88, 45.97], [0.93, 6.67, 45.96], [1.87, 5.79, 45.06], [3.71, 7.56, 45.06], [0.93, 8.47, 44.16], [2.79, 6.67, 44.16], [3.72, 5.78, 43.27], [1.86, 7.57, 43.27], [2.79, 4.88, 42.38], [0.93, 6.67, 42.38], [1.86, 5.78, 41.48], [3.72, 7.57, 41.48], [0.93, 8.47, 40.58], [2.79, 6.67, 40.58], [3.72, 5.78, 39.68], [1.86, 7.57, 39.68], [2.79, 8.47, 38.78], [0.93, 6.67, 38.78], [1.86, 5.78, 37.88], [3.72, 7.57, 37.88], [0.93, 8.46, 36.98], [2.79, 6.67, 36.97], [0.01, 5.76, 36.09], [1.85, 7.58, 36.11], [2.8, 8.48, 35.18], [0.93, 6.68, 35.15], [1.91, 5.85, 34.29], [3.7, 7.56, 34.34], [2.76, 6.77, 33.66]], "relaxed_positions_A": [[0.93, 5.16, 6.52], [0.92, 2.14, 6.54], [2.79, 0.96, 8.14], [2.79, 3.65, 9.13], [0.93, 0.96, 10.11], [0.93, 3.65, 11.1], [2.79, 2.45, 12.69], [2.79, 4.82, 12.73], [0.93, 1.01, 15.94], [0.93, 3.38, 15.97], [2.79, 2.18, 17.57], [2.79, 4.88, 18.55], [0.93, 2.18, 19.53], [0.93, 4.88, 20.51], [2.79, 3.68, 22.11], [2.79, 0.67, 22.14], [0.93, 2.24, 25.35], [0.93, 4.61, 25.38], [2.79, 3.42, 26.98], [2.84, 0.75, 28.06], [0.94, 3.43, 28.91], [1.0, 0.83, 30.04], [2.75, 4.79, 31.36], [2.93, 2.28, 31.46], [0.93, 10.54, 6.52], [0.92, 7.52, 6.54], [2.79, 6.34, 8.14], [2.79, 9.03, 9.13], [0.93, 6.33, 10.11], [0.93, 9.02, 11.1], [2.79, 7.83, 12.69], [2.79, 10.19, 12.73], [0.93, 6.39, 15.94], [0.93, 8.75, 15.97], [2.79, 7.56, 17.57], [2.79, 10.25, 18.55], [0.93, 7.56, 19.53], [0.93, 10.25, 20.51], [2.79, 9.06, 22.11], [2.79, 6.05, 22.14], [0.93, 7.62, 25.35], [0.93, 9.99, 25.38], [2.79, 8.79, 26.98], [2.74, 6.12, 27.95], [0.92, 8.8, 28.95], [0.85, 6.08, 29.93], [2.84, 10.18, 31.49], [2.59, 7.38, 31.53], [0.94, 4.79, 47.2], [0.02, 2.09, 46.82], [1.85, 3.91, 46.82], [2.8, 1.21, 45.93], [0.94, 3.0, 45.92], [1.88, 2.11, 45.02], [3.72, 3.89, 45.02], [0.94, 4.79, 44.11], [2.8, 3.0, 44.11], [3.73, 2.1, 43.23], [1.87, 3.9, 43.23], [2.8, 1.21, 42.33], [0.94, 3.0, 42.33], [1.87, 2.1, 41.43], [3.73, 3.9, 41.43], [0.94, 4.79, 40.53], [2.8, 3.0, 40.53], [3.73, 2.1, 39.63], [1.87, 3.9, 39.63], [2.8, 4.79, 38.73], [0.94, 3.0, 38.73], [1.87, 2.1, 37.84], [3.73, 3.9, 37.84], [0.94, 4.79, 36.93], [2.8, 3.0, 36.93], [0.01, 2.1, 36.06], [1.86, 3.91, 36.03], [2.79, 4.79, 35.08], [0.93, 3.0, 35.12], [1.88, 2.12, 34.29], [3.66, 3.8, 34.21], [2.83, 2.86, 33.57], [0.94, 1.21, 47.2], [0.02, 9.26, 46.82], [1.85, 0.32, 46.82], [2.8, 8.38, 45.93], [0.94, 10.17, 45.92], [1.88, 9.28, 45.02], [3.72, 0.3, 45.02], [0.94, 1.21, 44.11], [2.8, 10.17, 44.11], [3.73, 9.27, 43.23], [1.87, 0.31, 43.23], [2.8, 8.38, 42.33], [0.94, 10.17, 42.33], [1.87, 9.27, 41.43], [3.73, 0.31, 41.43], [0.94, 1.21, 40.53], [2.8, 10.17, 40.53], [3.73, 9.27, 39.63], [1.87, 0.31, 39.63], [2.8, 1.21, 38.73], [0.94, 10.17, 38.73], [1.87, 9.27, 37.84], [3.73, 0.31, 37.84], [0.93, 1.21, 36.95], [2.79, 10.17, 36.94], [0.02, 9.27, 36.05], [1.85, 0.32, 36.06], [2.79, 1.2, 35.16], [0.94, 10.17, 35.12], [1.93, 9.34, 34.25], [3.68, 0.27, 34.29], [2.8, 10.21, 33.52], [0.94, 8.38, 47.2], [0.02, 5.67, 46.82], [1.85, 7.49, 46.82], [2.8, 4.79, 45.93], [0.94, 6.58, 45.92], [1.88, 5.7, 45.02], [3.72, 7.47, 45.02], [0.94, 8.38, 44.11], [2.8, 6.58, 44.11], [3.73, 5.69, 43.23], [1.87, 7.48, 43.23], [2.8, 4.79, 42.33], [0.94, 6.58, 42.33], [1.87, 5.69, 41.43], [3.73, 7.48, 41.43], [0.94, 8.38, 40.53], [2.8, 6.58, 40.53], [3.73, 5.69, 39.63], [1.87, 7.48, 39.63], [2.8, 8.38, 38.73], [0.94, 6.58, 38.73], [1.87, 5.69, 37.84], [3.73, 7.48, 37.84], [0.94, 8.38, 36.94], [2.8, 6.58, 36.93], [0.02, 5.67, 36.03], [1.86, 7.5, 36.05], [2.8, 8.4, 35.13], [0.94, 6.59, 35.11], [1.94, 5.79, 34.22], [3.7, 7.45, 34.27], [2.77, 6.7, 33.51]], "largest_force_eV_per_A": 0.215}, "notes_on_the_results": {"warnings": ["BN's bare levels, and so the dipole, are those of its partly filled plane, and may be far from a real surface's. So may the line-up, where the crystals hardly bond.", "The joined cell has next to no gap in r²SCAN, so the offsets depend on how the states there are filled."]}, "run_times": ["structure search with the learned potential PET-MAD and D3 (144 atoms): 658 s on 16 vCPUs (AMD EPYC).", "r²SCAN+rVV10 potentials and edges of a bulk crystal in our DFT code, 2 runs (2 to 8 atoms): 5 to 6 s each on 16 vCPUs (AMD EPYC).", "HSE06 band edges of a bulk crystal in our DFT code, 2 runs (2 to 8 atoms): 6 to 15 s each on 16 vCPUs (AMD EPYC).", "r²SCAN+rVV10 relaxation of a slab in our DFT code, 6 runs (48 to 144 atoms): 39 to 1,234 s each on 16 vCPUs (AMD EPYC, Intel Xeon).", "r²SCAN+rVV10 single point of a slab in our DFT code, 5 runs (48 to 144 atoms): 26 to 510 s each on 16 vCPUs (AMD EPYC, Intel Xeon)."]}